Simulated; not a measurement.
{"material": "R-3m Ti₅Al₂C₃(0001) on Pbcn CaNb₂O₆(010)", "family": "metals on semiconductors and insulators", "design": {"substrate": "CaNb2O6", "film": "Ti5Al2C3", "fit": 1}, "method": "One abrupt interface between two stoichiometric slabs in vacuum, at 0 K, with the film strained to the substrate. Indices are on the axes of each space group's standard setting. Each crystal was relaxed beforehand in r²SCAN+rVV10 in VASP. The learned potential PET-MAD ranked its faces and endings, and with D3 chose the arrangement, and but for magnetic metals and some other magnets set the film's thinning and inner displacements and each slab's far face, which DFT holds as they are. r²SCAN+rVV10 in our DFT code (PAW, 480 eV, dipole correction) relaxed up to 6 Å on each side of the interface, and the same atoms of each slab alone, for up to three pairs of endings. The values are those of the pair with the highest work of separation less the cost of its two cuts, which is the potential's less what the bare slabs gain in DFT. Band edges are those of the unstrained bulk crystals in HSE06, plus any spin–orbit shift from r²SCAN in VASP, lined up by the atoms' potentials in each slab's middle, and followed to the interface along any field there.", "check_against_measurements": {"summary": "The barriers were compared with published measurements on 249 pairs, whatever face was measured and with a pair's two barriers related by its measured gap, and were 0.45 eV off for electrons and 0.53 for holes (root mean square), with the largest misses on wide gaps. Their differences between two substrates under one metal beat predicting none, though for electrons only narrowly without the gaps of over 5 eV, but those between two metals on one substrate didn't: they were 0.44 eV off against 0.38, though 70% of those measured at 0.2 eV or more had the right sign. The works were compared with those of 62 pairs, mostly from liquid drops on ceramics or glass and then raised by 28% (the median by which the solid metals' calculated surface energies exceed their liquids' measured surface tensions), and were 0.76 J/m² too high on average, most of all on nitrides, SiC and diamond, and their differences were worse than predicting none (1.04 against 0.54 J/m²). The dipole is unchecked. Where two metals' barriers were calculated to differ by 0.65 eV or more, the measured difference was typically a third of that, so a ranking of metals is the calculation's, and may not hold in real contacts. The 25 electron barriers that were calculated at 0.6 eV or less, with 1.5 eV or more for holes, were 0.5 eV too low on average. About a fifth of the library was added after this comparison: most of its magnets, ordered alloys and semimetals, every crystal of over 24 atoms, and those with Pr, Nd or a noble gas. Eleven electron barriers with those metals, seven of them Cr's, were then 0.77 eV off, or 0.43 without Cr on BN, which was 2.2 eV too low. Three more were stopped unfinished.", "properties": {"electron barrier": {"bar": "missed, with an error in a change of substrate of 0.63 eV, against a bar of 0.40 and 1.31 for predicting no change", "least_change_taken_as_resolved": "0.65 eV"}, "hole barrier": {"bar": "missed, with an error in a change of substrate of 0.80 eV, against a bar of 0.40 and 1.71 for predicting no change", "least_change_taken_as_resolved": "0.8 eV"}}, "failed": {"a barrier's change between two metals on one substrate": "an error of 0.44 eV, against a bar of 0.40 and 0.38 for predicting no change", "work of separation": "an error in a change of 1.04 J/m², against a bar of 0.45 and 0.54 for predicting no change"}}, "known_limit": "Against measurements of liquid metals on crystals with a gap, this method's works of separation did worse than predicting no change. They are those of ideal, clean faces, and can be many times the measured ones, above all on diamond, SiC and nitrides.", "warnings": ["Only those faces of CaNb₂O₆ that have small cells were tried, so it may have one of lower energy.", "Nothing tests how far the two crystals would react in time, or whether this interface could be grown. Other faces, endings or oxygen contents can give very different values."], "caution": "Some of these results are doubtful; see the notes after them.", "substrate": {"formula": "CaNb2O6", "space_group": "Pbcn", "lattice_lengths_A": [14.981, 5.737, 5.206], "face": "(010)", "cells_in_the_ending": 1, "outer_planes_before_relaxing": "O₄, Nb₂O₂ at 0.5 Å, Ca₂ at 1.0 Å, Nb₂O₂ at 1.5 Å", "on_the_relaxed_bare_face": "each element's outermost atom lies at a depth of 0.0 Å for O, 1.0 Å for Ca and 1.0 Å for Nb", "hse06_gap_eV": 5.28, "r2scan_rvv10_gap_without_spin_orbit_coupling_eV": 4.18, "spin_orbit_coupling_included": true, "bare_ionisation_energy_eV": 8.64, "bare_electron_affinity_eV": 3.35}, "film": {"formula": "Ti5Al2C3", "space_group": "R-3m", "lattice_lengths_A": [3.061, 3.061, 48.44], "face": "(0001)", "cells_in_the_ending": 1, "outer_planes_before_relaxing": "Ti, C at 1.1 Å, Ti at 2.4 Å", "on_the_relaxed_bare_face": "each element's outermost atom lies at a depth of 0.0 Å for Ti, 1.1 Å for C and 7.1 Å for Al", "note": "The lattice lengths are the unstrained crystal's, and the bare levels the strained film's.", "bare_work_function_eV": 4.85}, "fit": "10 cells of Ti₅Al₂C₃(0001) on 1 of CaNb₂O₆(010), with [10-10] along [001], in 78.0 Å² and 226 atoms; the film is strained by −1.8% and −2.1% in the plane and +1.1% along its normal", "values": {"electron_barrier_eV": 0.83, "hole_barrier_eV": 4.45, "work_of_separation_J_per_m2": 2.94, "shortest_distance_across_A": 1.97, "interface_dipole_eV": 0.67}, "standard_errors": {}, "definitions": {"electron_barrier_eV": "The substrate's conduction edge less the Fermi level.", "hole_barrier_eV": "The Fermi level less the substrate's valence edge.", "work_of_separation_J_per_m2": "The energy to part the interface into two relaxed slabs, with the film still strained.", "shortest_distance_across_A": "The shortest distance between an atom of the substrate and one of the film.", "interface_dipole_eV": "How far joining raises the film's levels against the substrate's, from where a common vacuum level puts them."}, "search": ["the learned potential PET-MAD, with D3's dispersion, relaxed 30 placings of 3 pairs of endings, and has a work of separation of 3.30 J/m² for this one", "CaNb₂O₆ ends, before relaxing and in one cell of its face, in O₄, Nb₂O₂ at 0.5 Å, Ca₂ at 1.0 Å, Nb₂O₂ at 1.5 Å", "Ti₅Al₂C₃ ends, before relaxing and in one cell of its face, in Ti, C at 1.1 Å, Ti at 2.4 Å"], "other_endings": [], "bonding": "shortest distance across 1.97 Å (Ti–O, the film's atom first); contacts within 1.17 times their covalent radii and 0.7 Å of both atoms' shortest: Ti–O 20.5 per nm² at 1.97–2.62 Å, Ti–Nb 1.3 per nm² at 2.51 Å", "structure": {"cell_A": [[5.206, 0.0, 0.0], [0.0, 14.981, 0.0], [0.0, 0.0, 48.0]], "symbols": "O O O O O O Nb Nb Ca Ca Nb Nb O O O O O O O O O O O O Nb Nb Ca Ca Nb Nb O O O O O O O O O O O O Nb Nb Ca Ca Nb Nb O O O O O O O O O O O O Nb Nb Ca Ca Nb Nb O O O O O O O O O O O O Nb Nb Ca Ca Nb Nb O O O O O O O O O O O O Nb Nb Ca Ca Nb Nb O O O O O O O O O O O O Nb Nb Ca Ca Nb Nb O O O O O O Al Ti C Ti Al Ti C Ti C Ti Al Ti C Ti Al Ti C Ti C Ti Al Ti C Ti Al Ti C Ti C Ti Al Ti C Ti Al Ti C Ti C Ti Al Ti C Ti Al Ti C Ti C Ti Al Ti C Ti Al Ti C Ti C Ti Al Ti C Ti Al Ti C Ti C Ti Al Ti C Ti Al Ti C Ti C Ti Al Ti C Ti Al Ti C Ti C Ti Al Ti C Ti Al Ti C Ti C Ti", "substrate_atoms": 126, "positions_from_the_learned_potential_A": [[2.27, 13.39, 6.59], [0.32, 1.59, 6.58], [3.01, 8.97, 6.83], [4.8, 6.01, 6.83], [4.85, 11.35, 7.02], [2.95, 3.64, 7.02], [1.14, 12.49, 7.61], [1.45, 2.49, 7.61], [1.3, 7.49, 7.59], [3.9, 14.98, 7.79], [3.77, 10.05, 8.01], [4.03, 4.93, 8.01], [2.17, 11.18, 8.53], [0.43, 3.8, 8.53], [0.38, 13.77, 8.63], [2.22, 1.21, 8.62], [0.05, 9.01, 8.67], [2.56, 5.98, 8.68], [5.18, 6.03, 9.52], [2.63, 8.95, 9.52], [4.76, 1.37, 9.65], [3.04, 13.61, 9.65], [3.14, 3.83, 9.92], [4.67, 11.15, 9.92], [1.46, 5.07, 10.23], [1.15, 9.91, 10.23], [1.3, 14.98, 10.43], [3.9, 7.49, 10.75], [4.15, 2.49, 10.9], [3.66, 12.5, 10.9], [0.61, 3.67, 11.26], [2.0, 11.31, 11.26], [2.09, 6.21, 11.45], [0.51, 8.78, 11.44], [2.68, 1.48, 11.61], [5.13, 13.5, 11.61], [2.54, 13.5, 12.39], [0.06, 1.48, 12.39], [3.09, 8.82, 12.54], [4.72, 6.16, 12.54], [4.56, 11.34, 12.79], [3.25, 3.64, 12.79], [1.04, 12.51, 13.07], [1.56, 2.47, 13.07], [1.3, 7.49, 13.29], [3.9, 0.0, 13.58], [3.64, 9.96, 13.79], [4.16, 5.02, 13.79], [1.96, 11.13, 14.08], [0.65, 3.85, 14.08], [0.49, 13.65, 14.33], [2.11, 1.33, 14.33], [5.15, 8.97, 14.48], [2.66, 6.01, 14.48], [0.06, 6.01, 15.26], [2.54, 8.97, 15.26], [4.72, 1.33, 15.41], [3.09, 13.65, 15.41], [3.25, 3.85, 15.66], [4.56, 11.13, 15.66], [1.56, 5.02, 15.94], [1.04, 9.96, 15.94], [1.3, 0.0, 16.15], [3.9, 7.49, 16.45], [4.16, 2.47, 16.66], [3.64, 12.51, 16.66], [0.65, 3.64, 16.94], [1.96, 11.34, 16.94], [2.11, 6.16, 17.19], [0.49, 8.82, 17.19], [2.66, 1.48, 17.35], [5.15, 13.5, 17.35], [2.54, 13.5, 18.13], [0.06, 1.48, 18.13], [3.09, 8.82, 18.28], [4.72, 6.16, 18.28], [4.56, 11.34, 18.53], [3.25, 3.64, 18.53], [1.04, 12.51, 18.81], [1.56, 2.47, 18.81], [1.3, 7.49, 19.02], [3.9, 0.0, 19.32], [3.64, 9.96, 19.53], [4.16, 5.02, 19.53], [1.96, 11.13, 19.81], [0.65, 3.85, 19.81], [0.49, 13.65, 20.06], [2.11, 1.33, 20.06], [5.15, 8.97, 20.21], [2.66, 6.01, 20.21], [0.06, 5.99, 21.01], [2.53, 8.99, 21.04], [4.76, 1.38, 21.12], [3.12, 13.68, 21.23], [3.28, 3.87, 21.41], [4.58, 11.21, 21.36], [1.58, 5.03, 21.65], [1.03, 10.06, 21.64], [1.29, 14.96, 21.87], [3.96, 7.51, 22.0], [4.24, 2.5, 22.39], [3.63, 12.51, 22.47], [0.74, 3.7, 22.87], [2.06, 11.28, 22.67], [2.11, 6.28, 22.83], [0.36, 8.95, 22.91], [2.76, 1.43, 23.08], [5.08, 13.59, 23.27], [2.43, 13.46, 23.94], [0.2, 1.47, 23.78], [3.0, 8.32, 25.86], [4.51, 6.58, 24.12], [4.72, 11.33, 24.17], [3.28, 3.6, 24.15], [0.89, 12.61, 24.82], [1.65, 2.5, 24.53], [1.22, 7.66, 24.51], [3.88, 0.04, 24.56], [3.76, 10.14, 25.36], [3.58, 5.29, 25.0], [2.13, 11.2, 25.48], [0.44, 3.05, 26.07], [0.43, 14.61, 26.03], [2.77, 1.49, 26.0], [0.3, 9.05, 26.23], [1.86, 5.73, 25.59], [1.26, 1.44, 41.42], [0.38, 14.92, 39.17], [2.11, 14.92, 37.99], [1.25, 1.44, 36.83], [0.38, 14.92, 34.57], [1.24, 1.44, 32.27], [2.11, 14.93, 31.17], [0.36, 14.93, 29.85], [1.2, 1.41, 28.52], [2.02, 14.92, 27.37], [1.26, 4.43, 41.42], [0.38, 2.93, 39.17], [2.11, 2.93, 37.99], [1.25, 4.43, 36.83], [0.38, 2.94, 34.57], [1.24, 4.44, 32.27], [2.11, 2.93, 31.17], [0.37, 2.92, 29.86], [1.25, 4.44, 28.55], [2.04, 2.87, 27.42], [3.86, 2.93, 41.42], [2.98, 1.44, 39.17], [4.72, 1.44, 37.99], [3.85, 2.94, 36.83], [2.98, 1.44, 34.57], [3.85, 2.94, 32.27], [4.71, 1.44, 31.17], [2.97, 1.43, 29.84], [3.83, 2.93, 28.53], [4.63, 1.45, 27.35], [1.26, 7.43, 41.42], [0.38, 5.93, 39.17], [2.11, 5.93, 37.99], [1.25, 7.43, 36.83], [0.38, 5.94, 34.57], [1.24, 7.43, 32.27], [2.11, 5.93, 31.18], [0.35, 5.94, 29.85], [1.2, 7.42, 28.53], [2.15, 5.91, 27.5], [3.86, 5.93, 41.42], [2.98, 4.43, 39.17], [4.72, 4.43, 37.99], [3.85, 5.93, 36.83], [2.98, 4.44, 34.57], [3.85, 5.93, 32.27], [4.71, 4.43, 31.17], [2.98, 4.42, 29.86], [3.85, 5.95, 28.59], [4.72, 4.4, 27.44], [1.26, 10.42, 41.42], [0.38, 8.93, 39.17], [2.11, 8.93, 37.99], [1.25, 10.43, 36.83], [0.38, 8.93, 34.57], [1.24, 10.43, 32.27], [2.11, 8.93, 31.19], [0.38, 8.92, 29.91], [1.31, 10.45, 28.64], [2.01, 8.94, 27.49], [3.86, 8.93, 41.42], [2.98, 7.43, 39.17], [4.72, 7.43, 37.99], [3.85, 8.93, 36.83], [2.98, 7.43, 34.57], [3.85, 8.93, 32.27], [4.71, 7.43, 31.18], [2.97, 7.42, 29.88], [3.83, 8.93, 28.64], [4.6, 7.58, 27.4], [1.26, 13.42, 41.42], [0.38, 11.92, 39.17], [2.11, 11.92, 37.99], [1.25, 13.42, 36.83], [0.38, 11.93, 34.57], [1.24, 13.42, 32.27], [2.12, 11.94, 31.19], [0.4, 11.95, 29.89], [1.27, 13.41, 28.57], [2.22, 11.85, 27.43], [3.86, 11.92, 41.42], [2.98, 10.43, 39.17], [4.72, 10.42, 37.99], [3.85, 11.92, 36.83], [2.98, 10.43, 34.57], [3.85, 11.93, 32.27], [4.72, 10.43, 31.19], [2.99, 10.44, 29.91], [3.87, 11.96, 28.65], [4.77, 10.44, 27.62], [3.86, 14.92, 41.42], [2.98, 13.42, 39.17], [4.72, 13.42, 37.99], [3.85, 14.92, 36.83], [2.98, 13.43, 34.57], [3.85, 14.92, 32.27], [4.72, 13.43, 31.18], [2.98, 13.46, 29.84], [3.83, 14.92, 28.49], [4.82, 13.41, 27.45]], "relaxed_positions_A": [[2.27, 13.39, 6.59], [0.32, 1.59, 6.58], [3.01, 8.97, 6.83], [4.8, 6.01, 6.83], [4.85, 11.35, 7.02], [2.95, 3.64, 7.02], [1.14, 12.49, 7.61], [1.45, 2.49, 7.61], [1.3, 7.49, 7.59], [3.9, 14.98, 7.79], [3.77, 10.05, 8.01], [4.03, 4.93, 8.01], [2.17, 11.18, 8.53], [0.43, 3.8, 8.53], [0.38, 13.77, 8.63], [2.22, 1.21, 8.62], [0.05, 9.01, 8.67], [2.56, 5.98, 8.68], [5.18, 6.03, 9.52], [2.63, 8.95, 9.52], [4.76, 1.37, 9.65], [3.04, 13.61, 9.65], [3.14, 3.83, 9.92], [4.67, 11.15, 9.92], [1.46, 5.07, 10.23], [1.15, 9.91, 10.23], [1.3, 14.98, 10.43], [3.9, 7.49, 10.75], [4.15, 2.49, 10.9], [3.66, 12.5, 10.9], [0.61, 3.67, 11.26], [2.0, 11.31, 11.26], [2.09, 6.21, 11.45], [0.51, 8.78, 11.44], [2.68, 1.48, 11.61], [5.13, 13.5, 11.61], [2.54, 13.5, 12.39], [0.06, 1.48, 12.39], [3.09, 8.82, 12.54], [4.72, 6.16, 12.54], [4.56, 11.34, 12.79], [3.25, 3.64, 12.79], [1.04, 12.51, 13.07], [1.56, 2.47, 13.07], [1.3, 7.49, 13.29], [3.9, 0.0, 13.58], [3.64, 9.96, 13.79], [4.16, 5.02, 13.79], [1.96, 11.13, 14.08], [0.65, 3.85, 14.08], [0.49, 13.65, 14.33], [2.11, 1.33, 14.33], [5.15, 8.97, 14.48], [2.66, 6.01, 14.48], [0.06, 6.01, 15.26], [2.54, 8.97, 15.26], [4.72, 1.33, 15.41], [3.09, 13.65, 15.41], [3.25, 3.85, 15.66], [4.56, 11.13, 15.66], [1.56, 5.02, 15.94], [1.04, 9.96, 15.94], [1.3, 0.0, 16.15], [3.9, 7.49, 16.45], [4.16, 2.47, 16.66], [3.64, 12.51, 16.66], [0.65, 3.64, 16.94], [1.96, 11.34, 16.94], [2.11, 6.16, 17.19], [0.49, 8.82, 17.19], [2.66, 1.48, 17.35], [5.15, 13.5, 17.35], [2.54, 13.5, 18.13], [0.06, 1.48, 18.13], [3.09, 8.82, 18.28], [4.72, 6.16, 18.28], [4.56, 11.34, 18.53], [3.25, 3.64, 18.53], [1.04, 12.51, 18.81], [1.56, 2.47, 18.81], [1.3, 7.49, 19.02], [3.9, 0.0, 19.32], [3.64, 9.96, 19.53], [4.16, 5.02, 19.53], [1.96, 11.13, 19.81], [0.65, 3.85, 19.81], [0.49, 13.65, 20.06], [2.11, 1.33, 20.06], [5.15, 8.97, 20.21], [2.66, 6.01, 20.21], [0.09, 5.99, 20.98], [2.52, 8.99, 21.01], [4.74, 1.35, 21.15], [3.11, 13.68, 21.19], [3.28, 3.87, 21.39], [4.6, 11.22, 21.33], [1.59, 5.0, 21.68], [1.01, 10.08, 21.66], [1.29, 14.96, 21.93], [3.96, 7.49, 21.98], [4.22, 2.47, 22.44], [3.64, 12.54, 22.47], [0.67, 3.73, 22.83], [2.09, 11.25, 22.66], [2.16, 6.23, 22.88], [0.31, 8.97, 22.91], [2.73, 1.44, 23.13], [5.04, 13.63, 23.24], [2.41, 13.47, 23.86], [0.15, 1.53, 23.83], [2.97, 8.32, 25.84], [4.56, 6.54, 24.03], [4.75, 11.35, 24.16], [3.18, 3.68, 24.08], [0.91, 12.62, 24.82], [1.67, 2.54, 24.61], [1.16, 7.72, 24.53], [3.85, 0.03, 24.61], [3.74, 10.13, 25.34], [3.48, 5.38, 24.94], [2.11, 11.18, 25.47], [0.34, 2.91, 26.17], [0.39, 14.48, 26.02], [2.7, 1.44, 26.05], [0.23, 9.04, 26.23], [1.79, 5.82, 25.57], [1.19, 1.43, 41.42], [0.31, 14.91, 39.17], [2.05, 14.91, 38.0], [1.18, 1.43, 36.84], [0.31, 14.91, 34.58], [1.18, 1.43, 32.28], [2.04, 14.91, 31.17], [0.3, 14.92, 29.86], [1.15, 1.4, 28.57], [1.97, 14.89, 27.4], [1.19, 4.42, 41.42], [0.31, 2.92, 39.17], [2.05, 2.92, 38.0], [1.18, 4.42, 36.84], [0.31, 2.93, 34.58], [1.18, 4.43, 32.28], [2.04, 2.93, 31.17], [0.3, 2.92, 29.89], [1.17, 4.43, 28.57], [1.97, 2.86, 27.46], [3.79, 2.92, 41.42], [2.92, 1.43, 39.17], [4.65, 1.43, 38.0], [3.78, 2.93, 36.84], [2.91, 1.43, 34.58], [3.78, 2.93, 32.28], [4.65, 1.43, 31.17], [2.91, 1.41, 29.86], [3.78, 2.92, 28.55], [4.6, 1.47, 27.42], [1.19, 7.42, 41.42], [0.31, 5.92, 39.17], [2.05, 5.92, 38.0], [1.18, 7.42, 36.84], [0.31, 5.93, 34.58], [1.18, 7.42, 32.28], [2.04, 5.92, 31.18], [0.29, 5.93, 29.86], [1.15, 7.43, 28.54], [2.08, 5.9, 27.52], [3.79, 5.92, 41.42], [2.92, 4.42, 39.17], [4.65, 4.42, 38.0], [3.78, 5.92, 36.84], [2.91, 4.43, 34.58], [3.78, 5.92, 32.28], [4.65, 4.42, 31.17], [2.92, 4.41, 29.87], [3.78, 5.93, 28.59], [4.66, 4.39, 27.46], [1.19, 10.42, 41.42], [0.31, 8.92, 39.17], [2.05, 8.92, 38.0], [1.18, 10.42, 36.84], [0.31, 8.92, 34.58], [1.18, 10.42, 32.28], [2.05, 8.92, 31.19], [0.32, 8.91, 29.92], [1.25, 10.45, 28.63], [1.99, 8.94, 27.49], [3.79, 8.92, 41.42], [2.92, 7.42, 39.17], [4.65, 7.42, 38.0], [3.78, 8.92, 36.84], [2.91, 7.42, 34.58], [3.78, 8.92, 32.28], [4.65, 7.41, 31.18], [2.91, 7.42, 29.89], [3.78, 8.92, 28.65], [4.57, 7.53, 27.45], [1.19, 13.41, 41.42], [0.31, 11.91, 39.17], [2.05, 11.91, 38.0], [1.18, 13.41, 36.84], [0.31, 11.92, 34.58], [1.18, 13.42, 32.28], [2.06, 11.93, 31.19], [0.34, 11.93, 29.9], [1.19, 13.4, 28.58], [2.17, 11.88, 27.44], [3.79, 11.91, 41.42], [2.92, 10.42, 39.17], [4.65, 10.41, 38.0], [3.78, 11.91, 36.84], [2.91, 10.42, 34.58], [3.78, 11.92, 32.28], [4.66, 10.42, 31.2], [2.93, 10.42, 29.92], [3.81, 11.93, 28.64], [4.72, 10.42, 27.63], [3.79, 14.91, 41.42], [2.92, 13.41, 39.17], [4.65, 13.41, 38.0], [3.78, 14.91, 36.84], [2.91, 13.42, 34.58], [3.78, 14.91, 32.28], [4.65, 13.42, 31.18], [2.92, 13.43, 29.86], [3.77, 14.91, 28.52], [4.73, 13.41, 27.48]], "largest_force_eV_per_A": 0.044}, "notes_on_the_results": {"warnings": ["The joined cell has rearranged, moving an atom of O in CaNb₂O₆ by 1.9 Å, and another search could end elsewhere.", "The crystals have begun to react or mix, and the values include that. These atoms have lost at least half of their shortest bonds to their own crystal, and are bonded to the other: 1 O of CaNb₂O₆ (from Nb to Ti)."]}, "run_times": ["structure search with the learned potential PET-MAD and D3 (226 atoms): 530 s on 16 vCPUs (AMD EPYC).", "r²SCAN+rVV10 potentials and edges of a bulk crystal in our DFT code (36 atoms): 12 s on 16 vCPUs (AMD EPYC).", "HSE06 band edges of a bulk crystal in our DFT code (36 atoms): 21 s on 60 vCPUs (AMD EPYC).", "r²SCAN+rVV10 relaxation of a slab in our DFT code, 3 runs (100 to 226 atoms): 154 to 3,849 s each on 16 vCPUs (Intel Xeon).", "r²SCAN+rVV10 single point of a slab in our DFT code, 3 runs (100 to 226 atoms): 84 to 759 s each on 16 vCPUs (Intel Xeon)."]}